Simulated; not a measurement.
{"reaction": "Hf(MeCp)2(CH3)2 + Si(OH)(CH3)(OSiH3)2 → Hf(OSi(CH3)(OSiH3)2)(MeCp)2(CH3) + CH4", "site": "Si(OH)(CH3)(OSiH3)2 stands for a silanol beside a methyl. The surface is a low-k SiOCH.", "what": "Exchange. It breaks Hf–C and H–O, and makes Hf–O and H–C.", "abbreviations": {"MeCp": "methylcyclopentadienyl, C6H7"}, "about": "In area-selective deposition, unwanted growth often starts at a few sites or flaws of the surface that should stay bare. This is one first reaction at such a site, of a precursor, a fragment of one, an inhibitor, a co-reactant or a by-product. The second reactant is a small molecule that stands for one site of a surface, and its other groups only cap the bonds that would go on into the solid. It's free in the gas, so it lacks the solid's stiffness, crowding and neighbouring sites, and a cap that bends round and binds can set a value or a trend. Each molecule is taken as a monomer, though some dimerise, as many of Al's do. The entropies and rates are those of two free molecules, so they don't give a chance of sticking to a surface. The reaction was listed by rule, so the same pair may react faster in another way, and its molecules may never have been made. A complex may be held by a cap, and needn't be the lowest. Formulas show which atoms were joined at the start, and no multiple bonds.", "method": {"program": "PySCF 2.15.1, in Gaussian basis sets with density fitting. Elements beyond Kr have scalar-relativistic core potentials, and lighter ones no relativity.", "search": "The learned potential OrbMol-v2 searched each molecule's shapes, conformers and spins. It sought the path from random guesses with the bonds half made, and by drawing the free molecules together, and followed each saddle down on both sides. Isomers of one complex are taken to interconvert freely.", "structures": "The lowest few forms of each molecule and the lowest path's saddles were relaxed in ωB97X-D3(BJ), in def2-TZVP with def2-SVP on C and H. So were that path's intermediates, and the reactants' complex and the deepest one where the potential binds them by over 34 kJ/mol, in one whole spin. That functional also gave the harmonic vibrations (by finite differences), the dipoles, the Mayer bond orders and the Hirshfeld charges, whose free atoms are spherical, spin-restricted Hartree–Fock ones.", "energies": "Single points on those structures in def2-TZVPD, with no counterpoise correction. ωB97M-V is the main method, and each molecule has the spin that is lowest in it. Open shells are unrestricted, and so is a singlet saddle, pair's complex or molecule with a partly filled d shell, where ωB97X-D3(BJ) finds that lower. Those states were tested for stability only in that functional, from which the others start. The d⁰ molecules of Cr, Ru and Os were tested too, unless a doubt says otherwise, but are taken as open shells only where all four functionals prefer that by 8 kJ/mol or more, since exact exchange favours it. Other singlet molecules are restricted and untested. r²SCAN has no exact exchange, and usually puts barriers too low. Spin–orbit coupling is left out, but for the levels of free O, OH and halogen atoms, which are from separate first-order PBE0 runs in our DFT code.", "thermal_terms": "Ideal gases at 1 bar, of rigid rotors with unscaled harmonic vibrations, each in one conformer. The entropy of modes under about 100 cm⁻¹ is damped by Grimme's formula. All the methods share these terms.", "rates": "Transition-state theory from the free reactants over each saddle, with Eckart's tunnelling. That is in series with their meeting, as hard spheres 5 Å across, and with the products' parting, by detailed balance with such a meeting (or for a single product, with its falling apart at kT/h). They're forward rates, in the limit of high pressure, with any complex in a steady state. An error of 10 kJ/mol changes one eightfold at 300 °C. The shared entropies' error can be tenfold too, and isn't in the spread."}, "known_errors": ["Against measurements on small molecules, ωB97M-V missed three of our five marks. Its reaction enthalpies are off by 7 kJ/mol on average (8%) in 27 cases with no transition metal, which passed, and by 20 (24%) in 14 with one, which missed. Its 16 rates of abstraction are off threefold on average, which passed. Its 12 other rates are off twentyfold, and their changes between like cases by 106%, which missed. The worst are its only two of transition metals: Ti(NMe2)4 with NH3 is ten million times too slow, for no known reason, and Fe(CO)4 with H2, which changes spin, 20,000 times too fast. Its 20 activation energies are off by 7 kJ/mol (42%), which missed. In that order CCSD(T), which lacks that Ti case, is off by 6%, 16%, elevenfold, eightfold and 21%. Four more cases have no calculated rate. Nearly all the rates are of silanes and germanes, and none is of Mo, W, Ru, Rh or Ir, nor of an exchange between centres, a silylation, an addition to an oxo or a transfer of O.", "In 47 random cases with a rate, most of them small, a separate search from other random starts gave one over ten times higher in 1 (2%), by 300,000 times, and over ten times lower in 2.", "DFT refines only the potential's lowest saddle for a stage, unless that fails. ", "No site's model was checked against a measurement on a surface. So a small difference between two sites may be chance."], "molecules": {"Hf(MeCp)2(CH3)2": {"spin": "singlet", "reacting_bonds": ["Hf–C 2.26 Å, order 1.08"], "charges_e": ["Hf +0.53"], "dipole_D": 1.94, "symmetry_number": 2}, "Si(OH)(CH3)(OSiH3)2": {"spin": "singlet", "reacting_bonds": ["H–O 0.96 Å, order 0.93"], "dipole_D": 0.54, "symmetry_number": 1}, "Hf(OSi(CH3)(OSiH3)2)(MeCp)2(CH3)": {"spin": "singlet", "reacting_bonds": ["Hf–O 1.98 Å, order 0.89"], "charges_e": ["Hf +0.58"], "dipole_D": 2.45, "symmetry_number": 1}, "CH4": {"spin": "singlet", "reacting_bonds": ["H–C 1.10 Å, order 1.00"], "dipole_D": 0.0, "symmetry_number": 12}}, "reaction_enthalpy_at_298_K_kJ_mol": {"ωB97M-V": -211.2, "PW6B95-D3(BJ)": -220.1, "PBE0-D3(BJ)": -208.7, "r²SCAN-D4": -211.8, "range": "11.4 kJ/mol, 5% of their mean size", "signs": "agree"}, "of_which_zero_point_kJ_mol": 3.4, "reaction_entropy_at_298_K_J_mol_K": -73.0, "ωB97M-V_reaction_free_energy_at_1_bar_kJ_mol": {"100 °C": -183.1, "200 °C": -174.3, "300 °C": -165.2, "400 °C": -155.8}, "paths": [{"whole_spin": "singlet", "tries": 224, "path": "The lowest found. A lower one may exist.", "stages": [{"saddle_between": "the reactants' complex and the products' complex, by descents on the potential, whose saddle is like this one", "imaginary_mode_cm-1": "316i", "enthalpy_over_the_free_reactants_at_298_K_kJ_mol": {"ωB97M-V": 0.0, "PW6B95-D3(BJ)": -12.4, "PBE0-D3(BJ)": -3.9, "r²SCAN-D4": -3.0, "range": "12.4 kJ/mol, of values near zero", "signs": "too near zero to tell"}, "of_which_zero_point_kJ_mol": 5.5, "entropy_at_298_K_J_mol_K": -234.9, "parting": ["Hf–C 2.52 Å, order 0.73", "H–O 1.06 Å, order 0.59"], "forming": ["Hf–O 2.33 Å, order 0.34", "H–C 1.57 Å, order 0.29"], "other_bonds_between_the_two": ["Hf–H 2.23 Å, order 0.13"], "charge_on_the_first_reactants_atoms_e": 0.04, "structure_Å": "Hf 0.00 0.00 0.00; C 0.63 1.75 -1.69; H 1.45 2.13 -1.06; H 1.10 1.38 -2.62; H 0.05 2.65 -1.97; C -1.70 -1.52 0.27; H -2.66 -1.01 0.43; H -1.82 -2.15 -0.62; H -1.58 -2.22 1.12; C -2.92 1.86 0.92; H -3.47 2.40 1.71; H -2.91 2.49 0.02; H -3.48 0.94 0.68; C -1.52 1.55 1.36; C -1.11 0.49 2.22; H -1.77 -0.26 2.65; C 0.29 0.56 2.40; H 0.88 -0.10 3.02; C 0.77 1.67 1.65; H 1.80 2.01 1.58; C -0.35 2.28 1.03; H -0.33 3.16 0.39; C 1.08 -2.93 1.79; H 1.91 -3.62 1.97; H 0.17 -3.52 1.61; H 0.92 -2.34 2.71; C 1.38 -2.05 0.60; C 0.92 -2.25 -0.73; H 0.22 -3.02 -1.03; C 1.50 -1.26 -1.56; H 1.31 -1.14 -2.62; C 2.35 -0.46 -0.75; H 2.95 0.38 -1.09; C 2.28 -0.95 0.57; H 2.82 -0.55 1.43; C -2.47 0.79 -4.31; H -2.95 0.28 -5.16; H -3.07 1.69 -4.07; H -1.47 1.13 -4.62; Si -2.35 -0.33 -2.85; O -1.62 0.45 -1.61; H -0.79 1.08 -1.79; O -3.84 -0.79 -2.39; Si -4.77 -1.85 -1.56; H -5.10 -1.31 -0.22; H -6.03 -2.04 -2.32; H -4.08 -3.16 -1.42; O -1.47 -1.65 -3.24; Si -1.69 -3.22 -3.65; H -3.05 -3.42 -4.21; H -1.52 -4.09 -2.46; H -0.68 -3.59 -4.67"}], "lowest_complexes_found": [{"what": "the reactants' complex", "enthalpy_over_the_free_reactants_at_298_K_kJ_mol": {"ωB97M-V": -28.9, "PW6B95-D3(BJ)": -32.7, "PBE0-D3(BJ)": -29.1, "r²SCAN-D4": -25.8, "range": "6.9 kJ/mol, 24% of their mean size", "signs": "agree"}, "entropy_at_298_K_J_mol_K": -206.2, "parting": ["Hf–C 2.29 Å, order 0.97", "H–O 0.97 Å, order 0.85"], "forming": ["Hf–O 3.73 Å, order 0.06", "H–C 2.12 Å, order 0.12"], "charge_on_the_first_reactants_atoms_e": 0.05}]}], "rates": {"°C": [100, 200, 300, 400], "log10_rate_constant_cm3_per_molecule_and_s": {"ωB97M-V": [-18.8, -18.8, -18.7, -18.7], "PW6B95-D3(BJ)": [-17.1, -17.4, -17.6, -17.7], "PBE0-D3(BJ)": [-18.3, -18.3, -18.4, -18.4], "r²SCAN-D4": [-18.4, -18.5, -18.5, -18.5], "range": [1.7, 1.4, 1.1, 1.0]}, "ωB97M-V_log10_chance_per_collision": [-9.1, -9.1, -9.1, -9.1], "ωB97M-V_limited_at_300_°C_by": "a saddle", "ωB97M-V_tunnelling_factor_at_the_highest_saddle": [1.0, 1.0, 1.0, 1.0]}, "doubts": ["Some of these results are doubtful; see the notes after them."], "notes_on_the_results": {"doubts": ["Its highest saddle lies below the free reactants in electronic energy, where transition-state theory overstates the rate. No barrier was sought on the way into the complex before it."]}, "run_times": ["search over shapes, conformers and spins, with the learned potential OrbMol-v2, 2 runs (35 to 47 atoms): 327 to 780 s each on 16 vCPUs (AMD EPYC).", "ωB97X-D3(BJ) relaxations and vibrations, and single points in four functionals, in PySCF (35 atoms): 4,568 s on 16 vCPUs (AMD EPYC).", "search over shapes, conformers and spins, with the learned potential OrbMol-v2, 2 runs (5 to 17 atoms): 9 to 109 s each on 4 vCPUs (AMD EPYC, Intel Xeon).", "ωB97X-D3(BJ) relaxations and vibrations, and single points in four functionals, in PySCF (17 atoms): 1,464 s on 8 vCPUs (AMD EPYC).", "ωB97X-D3(BJ) relaxations and vibrations, and single points in four functionals, in PySCF (47 atoms): 21,454 s on 32 vCPUs (AMD EPYC).", "ωB97X-D3(BJ) relaxations and vibrations, and single points in four functionals, in PySCF (5 atoms): 15 s on 4 vCPUs (AMD EPYC).", "search for a reaction's path, with the learned potential OrbMol-v2 (52 atoms): 6,180 s on 16 vCPUs (AMD EPYC).", "ωB97X-D3(BJ) saddle search and vibrations, and single points in four functionals, in PySCF (52 atoms): 29,321 s on 32 vCPUs (AMD EPYC).", "ωB97X-D3(BJ) relaxation of a complex, its vibrations, and single points in four functionals, in PySCF (52 atoms): 30,432 s on 32 vCPUs (AMD EPYC).", "search for a reaction's path, with the learned potential OrbMol-v2 (52 atoms): 3,591 s on 32 vCPUs (AMD EPYC)."]}